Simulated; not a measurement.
{"formula": "LaPdPt4", "space_group": "P-6m2", "property": "orbital make-up of the electronic states", "method": {"name": "r²SCAN, with Löwdin's projections of the states", "program": "our DFT code", "known_error": "In our tests on 61 crystals, our DFT code and VASP agreed within 0.05 eV on a centre and 1 point on a share nine times in ten, but another choice of orbitals often changes a share by 10 to 60% of itself, and typically moves a centre by 0.1 eV, or by 0.3 for an early metal's d and 0.7 for a metal's p."}, "notes": ["Our DFT code projects the states on free atoms' orbitals, made orthogonal by Löwdin's method, and our own script averages over energy, so counts and shares are approximate.", "A shell's centre is the mean energy of the middle 80% of its filled states, over all its element's atoms, and its marks are the means around their 10% and 90% points. Its count includes its share of the bonds, so a formally empty shell has one too.", "Energies are from the Fermi level, and states are counted down to −12 eV, or −17 for La 5d. A shell may have gaps between its marks, so its centre is a mean and needn't be a level. Weight in a distant band can pull a mark far out, and the centre too.", "Densities of states are of both spins, and are converged to about 5%, except beside narrow peaks and in dips. Those at the Fermi level are averaged over about 0.1 eV, so beside a steep edge they take in its tail.", "The rest of the states lies in shells that aren't named, such as most elements' outer s, or in no orbital, as between the atoms. Most metals' empty p shells aren't projected on, so their neighbours' counts and shares take in part of that weight.", "The d shell of La is wide enough to take in part of the neighbours' states, so its weight in the filled states and at the Fermi level can be too high.", "The f shell of La is empty in the free atom, so its count is mixed in from other states, and its weight in the filled states and at the Fermi level depends much on the projection.", "These states are calculated without spin–orbit coupling, which would split Pt 5d."], "values": {"filled_shells": {"La 5d": {"electrons_per_atom": 1.9, "centre_eV": -3.3, "lower_mark_eV": -5.9, "upper_mark_eV": -1.0}, "La 4f": {"electrons_per_atom": 0.2, "centre_eV": -2.26, "lower_mark_eV": -4.9, "upper_mark_eV": -0.5}, "Pd 4d": {"electrons_per_atom": 9.2, "centre_eV": -2.96, "lower_mark_eV": -5.2, "upper_mark_eV": -1.2}, "Pt 5d": {"electrons_per_atom": 8.9, "centre_eV": -3.34, "lower_mark_eV": -5.6, "upper_mark_eV": -1.1}}, "states_at_the_fermi_level_per_eV_per_atom": 0.62, "mean_states_per_eV_per_atom_in_ranges_from_the_fermi_level": {"−1.5 to 0 eV": 0.92, "−0.3 to 0 eV": 0.64, "0 to 0.3 eV": 0.72, "0 to 1.5 eV": 0.44}, "shares_at_the_fermi_level_percent": {"Pt 5d": 68, "Pd 4d": 12, "La 5d": 5, "La 4f": 1, "the rest": 14}, "states_at_the_fermi_level_per_eV_per_atom_of_its_element": {"La 5d": 0.19, "La 4f": 0.043, "Pd 4d": 0.43, "Pt 5d": 0.63}}, "structure": {"cell": {"a": 5.393, "c": 4.427}, "sites": [["La", "1a", 0, 0, 0], ["Pd", "1c", "1/3", "2/3", 0], ["Pt", "1e", "2/3", "1/3", 0], ["Pt", "3k", 0.4996, 0.5004, 0.5]], "relaxed_in": "r²SCAN", "starting_structure": "a guess, made by putting other elements into another crystal's structure, and relaxing or resizing it with learned potentials"}, "ground_state": {"method": "r²SCAN", "program": "our DFT code", "energy_above_hull_meV_per_atom": 0, "magnetic_order": "none"}, "notes_on_the_results": {"notes": ["Within 1.5 eV of the Fermi level the density of states, per eV and atom and averaged over about 0.1 eV, is highest (1.86) at the lower end of that range. Within 1.5 eV of the Fermi level it is lowest (0.24) at +0.95 eV."]}, "run_times": {"this_property": ["Our DFT code, r²SCAN single point with density of states (6 atoms, 8×8×8 k-mesh, 2,940-point k-mesh for the density of states): 56 s on 4 vCPUs (AMD EPYC)."]}}